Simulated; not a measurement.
{"series": "Thermal ALD from Co(CH2CHCH2)(CO)3 and SiHCl3 and then H2", "what_changes": "the film or its face", "about": "These values are gathered from the members' own records, and the series may have further members that aren't given here. A pair of members is compared in the methods that have both. The methods disagree on it if two put it in opposite orders, each by more than any stated margin, and it's otherwise too close to tell if one is within that margin. Signs are counted likewise. A percentage is null where the mean size is within the margin. Agreement between methods doesn't show that they're right.", "quantities": [{"quantity": "the lowest temperature at which the precursor by itself goes on depositing its metal, or a carbide, nitride, oxide or phosphide of it, in K", "methods_and_checks": ["Our own mean-field simulations of thermal ALD on one face of the film, every 25 °C from 50 to 650 °C, with rate constants from plane-wave DFT: rev-vdW-DF2's structures and vibrations, and each functional's single points. Doses are 10 Pa of the precursor for 2 s and 100 Pa of each co-reactant for 10 s. optB88-vdW is close kin to rev-vdW-DF2, and RPBE has no dispersion, which can give a molecule a false barrier to landing. The model has only the film's own surface and buries free carbon only where a quantity says so, so it can miss the decomposition that ends a real window. It assumes that by-products never return, so that an uphill cycle can run, that a dose of Si or B limits itself, and that just one layer of a compound film can react in a cycle, and mixes freely. It also assumes that H and a co-reactant's own species don't crowd the precursor's, though in DFT's layers they do. Many windows rest on that, so a note gives rev-vdW-DF2's value with shared crowding where it differs. Each cycle has its own list of steps, whose choice can change a carbon-bearing precursor's growth hundreds of times, and decide whether there is any. A full layer can jam, since a step's products need their whole size in it, which can give a false lack of growth. Growth can be very sensitive to those sizes: making one residue 7% smaller cut one cycle's a hundredfold, and giving fragments that differ only in H their own sizes, in place of one, moved some onsets by over 200 K, in several functionals alike. Growth counts as the film's where it's near its composition, the precursor doesn't go on depositing with its residues, and no one foreign solid stays favoured, with over one atom a nm² of its foreign elements on the face, through all the doses (in unlimited growth, the precursor's) of the last cycle, or of most of the last ones where they swing. One usually is after some dose, so a real film may be impure. Growth doesn't count as self-limited where a longer dose of the precursor, or of a co-reactant with Al or Zn, was found to raise the deposit steeply, to several layers. All four functionals put every checked deposition from a halide, a carbonyl or RuO4 too far uphill, by about half of its enthalpy's mean size, so a lack of growth, or etching, may be false even where they agree. This model missed our pass mark against published processes (70% of each outcome right, and temperatures within 50 K, better than guessing their median and 75% in order). So did an earlier version, whose cases guided its changes. It ran at its own doses, on flat faces, and is fitted to no case, but wasn't built blind to any. Growth counted, self-limited or not, at any temperature that the paper tried, unless one foreign solid stayed favoured. The figures are rev-vdW-DF2's. Its new cases are too few for a pass. Of 6 processes that grew the metal, it grew it in 3, but all of those are just old cases with one more dose. In 6 that grew an oxide or a nitride, it grew no metal, but nothing else either. For 7 precursors, its temperatures of decomposition were a mean 219 K from the published ones (42% of the absolute temperature; +162 K with its sign), or 120 K (23%; +40 K) if their carbon can become graphite, against 85 K for guessing their median. Many of the published ones are only upper bounds, and one is disputed. On the old cases, which are no test of the changes, it grew the metal in 19 of the 24 that did (RPBE in 4, and rev-vdW-DF2 in 2 if every adsorbate crowds every other), and wrongly in 3 of the 11 that didn't. It was off by 78 K (16%; +58 K) in 18 lowest reported temperatures of growth, against 47 K for guessing, and by 267 K (50%; +255 K) in 8 of decomposition, or 126 K (24%; +37 K) with graphite, against 86 K. Temperatures outside 50 to 650 °C count as those ends, and without graphite 9 of the 15 precursors didn't decompose below 650 °C. Most of the processes that grew the metal burn the ligands of Ru, Rh or Ir, and none confirms the model's growth from a chloride, or of a silicide or an aluminide. The model also missed our pass mark on published processes for Co, Cu, Ni, Pt, W and four nitrides, with no silicide or aluminide among them. They were listed beforehand, but the model was then changed after runs on closely related cycles, and a few weren't calculated. In rev-vdW-DF2 it grew the metal in 13 of 15 that did (7 if every adsorbate crowds every other, and 4 in RPBE), though two of those were only a Cu precursor's own decomposition. The count stayed at 13 until more of nitrogen's steps were added, which made it 14, but that came after these results had been seen, so the gain is no test. It grew the metal in just 2 of 12 more that had been set aside as poorer tests. It grew a conducting nitride in 2 of 10 that did, and only from 450 °C. Of 28 that gave an oxide, another nitride or nothing, it wrongly grew the conductor in 11 (4 with that crowding), and nothing in 14. With O₂ or O₃ as the only co-reactant, all 12 processes of Co, Cu, Ni and W really gave oxides, but it gave the metal in 7. It was off by a mean 122 K (23% of the absolute temperature; +89 K with its sign) in 11 lowest reported temperatures of growth, most of all on the nitrides, against 79 K for guessing their median. In 11 temperatures of decomposition, many only bounds and none on Cu or Ni, it was off by 264 K (51%; +264 K), or 135 K (26%; +84 K) with graphite, against 66 K. Those figures count as 650 °C the 2 that didn't grow below that, and the 7 that didn't decompose (1 with graphite)."], "members": [{"member": "CoSi(100)", "note": "With shared crowding, 448 K. Any metal from the precursor by itself grows at this compound face's rates, though it would soon cover the face, so such growth may be false. The precursor's carbon has no sink in the model's main runs, so any that stays shuts the face, and limits the growth by assumption. A lack of deposition by the precursor alone, or a window's upper end, is therefore no sign that it's stable. In the other limit, if its carbon can also become graphite with no barrier, which may be too easy, the precursor alone first goes on depositing at 200 °C in rev-vdW-DF2. Only bare C atoms and chains become graphite, so any other fragments can jam the face, and delay that by over 100 K.", "rev-vdW-DF2": 548.0, "r²SCAN+rVV10": 673.0, "optB88-vdW": 473.0, "RPBE": 548.0}, {"member": "CoSi₂(110)", "note": "No temperature can be given in rev-vdW-DF2, r²SCAN+rVV10, optB88-vdW and RPBE. With shared crowding, 773 K. The precursor's carbon has no sink in the model's main runs, so any that stays shuts the face, and limits the growth by assumption. A lack of deposition by the precursor alone, or a window's upper end, is therefore no sign that it's stable. In the other limit, if its carbon can also become graphite with no barrier, which may be too easy, the precursor alone first goes on depositing at 475 °C in rev-vdW-DF2. Only bare C atoms and chains become graphite, so any other fragments can jam the face, and delay that by over 100 K."}, {"member": "CoSi₂(111)", "note": "No temperature can be given in RPBE. With shared crowding, 548 K. Any metal from the precursor by itself grows at this compound face's rates, though it would soon cover the face, so such growth may be false. The precursor's carbon has no sink in the model's main runs, so any that stays shuts the face, and limits the growth by assumption. A lack of deposition by the precursor alone, or a window's upper end, is therefore no sign that it's stable. In the other limit, if its carbon can also become graphite with no barrier, which may be too easy, the precursor alone first goes on depositing at 250 °C in rev-vdW-DF2. Only bare C atoms and chains become graphite, so any other fragments can jam the face, and delay that by over 100 K.", "rev-vdW-DF2": 523.0, "optB88-vdW": 573.0}]}, {"quantity": "the lowest temperature at which one dose of the precursor by itself leaves a C atom a nm² in broken ligands, in K", "methods_and_checks": ["Our own mean-field simulations of thermal ALD on one face of the film, every 25 °C from 50 to 650 °C, with rate constants from plane-wave DFT: rev-vdW-DF2's structures and vibrations, and each functional's single points. Doses are 10 Pa of the precursor for 2 s and 100 Pa of each co-reactant for 10 s. optB88-vdW is close kin to rev-vdW-DF2, and RPBE has no dispersion, which can give a molecule a false barrier to landing. The model has only the film's own surface and buries free carbon only where a quantity says so, so it can miss the decomposition that ends a real window. It assumes that by-products never return, so that an uphill cycle can run, that a dose of Si or B limits itself, and that just one layer of a compound film can react in a cycle, and mixes freely. It also assumes that H and a co-reactant's own species don't crowd the precursor's, though in DFT's layers they do. Many windows rest on that, so a note gives rev-vdW-DF2's value with shared crowding where it differs. Each cycle has its own list of steps, whose choice can change a carbon-bearing precursor's growth hundreds of times, and decide whether there is any. A full layer can jam, since a step's products need their whole size in it, which can give a false lack of growth. Growth can be very sensitive to those sizes: making one residue 7% smaller cut one cycle's a hundredfold, and giving fragments that differ only in H their own sizes, in place of one, moved some onsets by over 200 K, in several functionals alike. Growth counts as the film's where it's near its composition, the precursor doesn't go on depositing with its residues, and no one foreign solid stays favoured, with over one atom a nm² of its foreign elements on the face, through all the doses (in unlimited growth, the precursor's) of the last cycle, or of most of the last ones where they swing. One usually is after some dose, so a real film may be impure. Growth doesn't count as self-limited where a longer dose of the precursor, or of a co-reactant with Al or Zn, was found to raise the deposit steeply, to several layers. All four functionals put every checked deposition from a halide, a carbonyl or RuO4 too far uphill, by about half of its enthalpy's mean size, so a lack of growth, or etching, may be false even where they agree. This model missed our pass mark against published processes (70% of each outcome right, and temperatures within 50 K, better than guessing their median and 75% in order). So did an earlier version, whose cases guided its changes. It ran at its own doses, on flat faces, and is fitted to no case, but wasn't built blind to any. Growth counted, self-limited or not, at any temperature that the paper tried, unless one foreign solid stayed favoured. The figures are rev-vdW-DF2's. Its new cases are too few for a pass. Of 6 processes that grew the metal, it grew it in 3, but all of those are just old cases with one more dose. In 6 that grew an oxide or a nitride, it grew no metal, but nothing else either. For 7 precursors, its temperatures of decomposition were a mean 219 K from the published ones (42% of the absolute temperature; +162 K with its sign), or 120 K (23%; +40 K) if their carbon can become graphite, against 85 K for guessing their median. Many of the published ones are only upper bounds, and one is disputed. On the old cases, which are no test of the changes, it grew the metal in 19 of the 24 that did (RPBE in 4, and rev-vdW-DF2 in 2 if every adsorbate crowds every other), and wrongly in 3 of the 11 that didn't. It was off by 78 K (16%; +58 K) in 18 lowest reported temperatures of growth, against 47 K for guessing, and by 267 K (50%; +255 K) in 8 of decomposition, or 126 K (24%; +37 K) with graphite, against 86 K. Temperatures outside 50 to 650 °C count as those ends, and without graphite 9 of the 15 precursors didn't decompose below 650 °C. Most of the processes that grew the metal burn the ligands of Ru, Rh or Ir, and none confirms the model's growth from a chloride, or of a silicide or an aluminide. The model also missed our pass mark on published processes for Co, Cu, Ni, Pt, W and four nitrides, with no silicide or aluminide among them. They were listed beforehand, but the model was then changed after runs on closely related cycles, and a few weren't calculated. In rev-vdW-DF2 it grew the metal in 13 of 15 that did (7 if every adsorbate crowds every other, and 4 in RPBE), though two of those were only a Cu precursor's own decomposition. The count stayed at 13 until more of nitrogen's steps were added, which made it 14, but that came after these results had been seen, so the gain is no test. It grew the metal in just 2 of 12 more that had been set aside as poorer tests. It grew a conducting nitride in 2 of 10 that did, and only from 450 °C. Of 28 that gave an oxide, another nitride or nothing, it wrongly grew the conductor in 11 (4 with that crowding), and nothing in 14. With O₂ or O₃ as the only co-reactant, all 12 processes of Co, Cu, Ni and W really gave oxides, but it gave the metal in 7. It was off by a mean 122 K (23% of the absolute temperature; +89 K with its sign) in 11 lowest reported temperatures of growth, most of all on the nitrides, against 79 K for guessing their median. In 11 temperatures of decomposition, many only bounds and none on Cu or Ni, it was off by 264 K (51%; +264 K), or 135 K (26%; +84 K) with graphite, against 66 K. Those figures count as 650 °C the 2 that didn't grow below that, and the 7 that didn't decompose (1 with graphite)."], "members": [{"member": "CoSi(100)", "note": "With shared crowding, 423 K. Any metal from the precursor by itself grows at this compound face's rates, though it would soon cover the face, so such growth may be false. The precursor's carbon has no sink in the model's main runs, so any that stays shuts the face, and limits the growth by assumption. A lack of deposition by the precursor alone, or a window's upper end, is therefore no sign that it's stable. In the other limit, if its carbon can also become graphite with no barrier, which may be too easy, the precursor alone first goes on depositing at 200 °C in rev-vdW-DF2. Only bare C atoms and chains become graphite, so any other fragments can jam the face, and delay that by over 100 K.", "rev-vdW-DF2": 398.0, "r²SCAN+rVV10": 423.0, "optB88-vdW": 398.0, "RPBE": 398.0}, {"member": "CoSi₂(110)", "note": "None up to 923 K in RPBE. Perhaps lower in rev-vdW-DF2, r²SCAN+rVV10 and optB88-vdW. The precursor's carbon has no sink in the model's main runs, so any that stays shuts the face, and limits the growth by assumption. A lack of deposition by the precursor alone, or a window's upper end, is therefore no sign that it's stable. In the other limit, if its carbon can also become graphite with no barrier, which may be too easy, the precursor alone first goes on depositing at 475 °C in rev-vdW-DF2. Only bare C atoms and chains become graphite, so any other fragments can jam the face, and delay that by over 100 K.", "rev-vdW-DF2": 323.0, "r²SCAN+rVV10": 323.0, "optB88-vdW": 323.0}, {"member": "CoSi₂(111)", "note": "None up to 923 K in RPBE. Perhaps lower in rev-vdW-DF2, r²SCAN+rVV10 and optB88-vdW. Any metal from the precursor by itself grows at this compound face's rates, though it would soon cover the face, so such growth may be false. The precursor's carbon has no sink in the model's main runs, so any that stays shuts the face, and limits the growth by assumption. A lack of deposition by the precursor alone, or a window's upper end, is therefore no sign that it's stable. In the other limit, if its carbon can also become graphite with no barrier, which may be too easy, the precursor alone first goes on depositing at 250 °C in rev-vdW-DF2. Only bare C atoms and chains become graphite, so any other fragments can jam the face, and delay that by over 100 K.", "rev-vdW-DF2": 323.0, "r²SCAN+rVV10": 323.0, "optB88-vdW": 323.0}], "agreement": {"margin": 25.0, "all methods but RPBE": {"on_each_member's_sign": {"agree": 3, "disagree": 0}, "on_each_pair's_order": {"agree": 2, "disagree": 0, "too_close_to_tell": 1}}, "all methods": {"on_each_member's_sign": {"agree": 3, "disagree": 0}, "on_each_pair's_order": {"agree": 2, "disagree": 0, "too_close_to_tell": 1}}, "r²SCAN+rVV10 against rev-vdW-DF2": {"on_each_member's_sign": {"agree": 3, "disagree": 0}, "on_each_pair's_order": {"agree": 2, "disagree": 0, "too_close_to_tell": 1}, "mean_difference": 8.33, "mean_absolute_difference_as_percent_of_the_mean_size": 2.4, "mean_absolute_difference_in_changes_between_members_as_percent_of_their_mean_size": 33.3}, "optB88-vdW against rev-vdW-DF2": {"on_each_member's_sign": {"agree": 3, "disagree": 0}, "on_each_pair's_order": {"agree": 2, "disagree": 0, "too_close_to_tell": 1}, "mean_difference": 0.0, "mean_absolute_difference_as_percent_of_the_mean_size": 0.0, "mean_absolute_difference_in_changes_between_members_as_percent_of_their_mean_size": 0.0}}}, {"quantity": "the lowest temperature at which the precursor by itself goes on depositing if its carbon can also become graphite with no barrier, in K", "methods_and_checks": ["Our own mean-field simulations of thermal ALD on one face of the film, every 25 °C from 50 to 650 °C, with rate constants from plane-wave DFT: rev-vdW-DF2's structures and vibrations, and each functional's single points. Doses are 10 Pa of the precursor for 2 s and 100 Pa of each co-reactant for 10 s. optB88-vdW is close kin to rev-vdW-DF2, and RPBE has no dispersion, which can give a molecule a false barrier to landing. The model has only the film's own surface and buries free carbon only where a quantity says so, so it can miss the decomposition that ends a real window. It assumes that by-products never return, so that an uphill cycle can run, that a dose of Si or B limits itself, and that just one layer of a compound film can react in a cycle, and mixes freely. It also assumes that H and a co-reactant's own species don't crowd the precursor's, though in DFT's layers they do. Many windows rest on that, so a note gives rev-vdW-DF2's value with shared crowding where it differs. Each cycle has its own list of steps, whose choice can change a carbon-bearing precursor's growth hundreds of times, and decide whether there is any. A full layer can jam, since a step's products need their whole size in it, which can give a false lack of growth. Growth can be very sensitive to those sizes: making one residue 7% smaller cut one cycle's a hundredfold, and giving fragments that differ only in H their own sizes, in place of one, moved some onsets by over 200 K, in several functionals alike. Growth counts as the film's where it's near its composition, the precursor doesn't go on depositing with its residues, and no one foreign solid stays favoured, with over one atom a nm² of its foreign elements on the face, through all the doses (in unlimited growth, the precursor's) of the last cycle, or of most of the last ones where they swing. One usually is after some dose, so a real film may be impure. Growth doesn't count as self-limited where a longer dose of the precursor, or of a co-reactant with Al or Zn, was found to raise the deposit steeply, to several layers. All four functionals put every checked deposition from a halide, a carbonyl or RuO4 too far uphill, by about half of its enthalpy's mean size, so a lack of growth, or etching, may be false even where they agree. This model missed our pass mark against published processes (70% of each outcome right, and temperatures within 50 K, better than guessing their median and 75% in order). So did an earlier version, whose cases guided its changes. It ran at its own doses, on flat faces, and is fitted to no case, but wasn't built blind to any. Growth counted, self-limited or not, at any temperature that the paper tried, unless one foreign solid stayed favoured. The figures are rev-vdW-DF2's. Its new cases are too few for a pass. Of 6 processes that grew the metal, it grew it in 3, but all of those are just old cases with one more dose. In 6 that grew an oxide or a nitride, it grew no metal, but nothing else either. For 7 precursors, its temperatures of decomposition were a mean 219 K from the published ones (42% of the absolute temperature; +162 K with its sign), or 120 K (23%; +40 K) if their carbon can become graphite, against 85 K for guessing their median. Many of the published ones are only upper bounds, and one is disputed. On the old cases, which are no test of the changes, it grew the metal in 19 of the 24 that did (RPBE in 4, and rev-vdW-DF2 in 2 if every adsorbate crowds every other), and wrongly in 3 of the 11 that didn't. It was off by 78 K (16%; +58 K) in 18 lowest reported temperatures of growth, against 47 K for guessing, and by 267 K (50%; +255 K) in 8 of decomposition, or 126 K (24%; +37 K) with graphite, against 86 K. Temperatures outside 50 to 650 °C count as those ends, and without graphite 9 of the 15 precursors didn't decompose below 650 °C. Most of the processes that grew the metal burn the ligands of Ru, Rh or Ir, and none confirms the model's growth from a chloride, or of a silicide or an aluminide. The model also missed our pass mark on published processes for Co, Cu, Ni, Pt, W and four nitrides, with no silicide or aluminide among them. They were listed beforehand, but the model was then changed after runs on closely related cycles, and a few weren't calculated. In rev-vdW-DF2 it grew the metal in 13 of 15 that did (7 if every adsorbate crowds every other, and 4 in RPBE), though two of those were only a Cu precursor's own decomposition. The count stayed at 13 until more of nitrogen's steps were added, which made it 14, but that came after these results had been seen, so the gain is no test. It grew the metal in just 2 of 12 more that had been set aside as poorer tests. It grew a conducting nitride in 2 of 10 that did, and only from 450 °C. Of 28 that gave an oxide, another nitride or nothing, it wrongly grew the conductor in 11 (4 with that crowding), and nothing in 14. With O₂ or O₃ as the only co-reactant, all 12 processes of Co, Cu, Ni and W really gave oxides, but it gave the metal in 7. It was off by a mean 122 K (23% of the absolute temperature; +89 K with its sign) in 11 lowest reported temperatures of growth, most of all on the nitrides, against 79 K for guessing their median. In 11 temperatures of decomposition, many only bounds and none on Cu or Ni, it was off by 264 K (51%; +264 K), or 135 K (26%; +84 K) with graphite, against 66 K. Those figures count as 650 °C the 2 that didn't grow below that, and the 7 that didn't decompose (1 with graphite)."], "members": [{"member": "CoSi(100)", "note": "With shared crowding, 423 K. Any metal from the precursor by itself grows at this compound face's rates, though it would soon cover the face, so such growth may be false. The precursor's carbon has no sink in the model's main runs, so any that stays shuts the face, and limits the growth by assumption. A lack of deposition by the precursor alone, or a window's upper end, is therefore no sign that it's stable. In the other limit, if its carbon can also become graphite with no barrier, which may be too easy, the precursor alone first goes on depositing at 200 °C in rev-vdW-DF2. Only bare C atoms and chains become graphite, so any other fragments can jam the face, and delay that by over 100 K.", "rev-vdW-DF2": 473.0, "optB88-vdW": 473.0, "RPBE": 523.0}, {"member": "CoSi₂(110)", "note": "No temperature can be given in RPBE. With shared crowding, none. The precursor's carbon has no sink in the model's main runs, so any that stays shuts the face, and limits the growth by assumption. A lack of deposition by the precursor alone, or a window's upper end, is therefore no sign that it's stable. In the other limit, if its carbon can also become graphite with no barrier, which may be too easy, the precursor alone first goes on depositing at 475 °C in rev-vdW-DF2. Only bare C atoms and chains become graphite, so any other fragments can jam the face, and delay that by over 100 K.", "rev-vdW-DF2": 748.0, "r²SCAN+rVV10": 798.0, "optB88-vdW": 723.0}, {"member": "CoSi₂(111)", "note": "No temperature can be given in RPBE. With shared crowding, 548 K. Any metal from the precursor by itself grows at this compound face's rates, though it would soon cover the face, so such growth may be false. The precursor's carbon has no sink in the model's main runs, so any that stays shuts the face, and limits the growth by assumption. A lack of deposition by the precursor alone, or a window's upper end, is therefore no sign that it's stable. In the other limit, if its carbon can also become graphite with no barrier, which may be too easy, the precursor alone first goes on depositing at 250 °C in rev-vdW-DF2. Only bare C atoms and chains become graphite, so any other fragments can jam the face, and delay that by over 100 K.", "rev-vdW-DF2": 523.0, "optB88-vdW": 573.0}]}, {"quantity": "the width of the film's window of self-limited growth up to 400 °C, in K (25 for each temperature in it)", "methods_and_checks": ["Our own mean-field simulations of thermal ALD on one face of the film, every 25 °C from 50 to 650 °C, with rate constants from plane-wave DFT: rev-vdW-DF2's structures and vibrations, and each functional's single points. Doses are 10 Pa of the precursor for 2 s and 100 Pa of each co-reactant for 10 s. optB88-vdW is close kin to rev-vdW-DF2, and RPBE has no dispersion, which can give a molecule a false barrier to landing. The model has only the film's own surface and buries free carbon only where a quantity says so, so it can miss the decomposition that ends a real window. It assumes that by-products never return, so that an uphill cycle can run, that a dose of Si or B limits itself, and that just one layer of a compound film can react in a cycle, and mixes freely. It also assumes that H and a co-reactant's own species don't crowd the precursor's, though in DFT's layers they do. Many windows rest on that, so a note gives rev-vdW-DF2's value with shared crowding where it differs. Each cycle has its own list of steps, whose choice can change a carbon-bearing precursor's growth hundreds of times, and decide whether there is any. A full layer can jam, since a step's products need their whole size in it, which can give a false lack of growth. Growth can be very sensitive to those sizes: making one residue 7% smaller cut one cycle's a hundredfold, and giving fragments that differ only in H their own sizes, in place of one, moved some onsets by over 200 K, in several functionals alike. Growth counts as the film's where it's near its composition, the precursor doesn't go on depositing with its residues, and no one foreign solid stays favoured, with over one atom a nm² of its foreign elements on the face, through all the doses (in unlimited growth, the precursor's) of the last cycle, or of most of the last ones where they swing. One usually is after some dose, so a real film may be impure. Growth doesn't count as self-limited where a longer dose of the precursor, or of a co-reactant with Al or Zn, was found to raise the deposit steeply, to several layers. All four functionals put every checked deposition from a halide, a carbonyl or RuO4 too far uphill, by about half of its enthalpy's mean size, so a lack of growth, or etching, may be false even where they agree. This model missed our pass mark against published processes (70% of each outcome right, and temperatures within 50 K, better than guessing their median and 75% in order). So did an earlier version, whose cases guided its changes. It ran at its own doses, on flat faces, and is fitted to no case, but wasn't built blind to any. Growth counted, self-limited or not, at any temperature that the paper tried, unless one foreign solid stayed favoured. The figures are rev-vdW-DF2's. Its new cases are too few for a pass. Of 6 processes that grew the metal, it grew it in 3, but all of those are just old cases with one more dose. In 6 that grew an oxide or a nitride, it grew no metal, but nothing else either. For 7 precursors, its temperatures of decomposition were a mean 219 K from the published ones (42% of the absolute temperature; +162 K with its sign), or 120 K (23%; +40 K) if their carbon can become graphite, against 85 K for guessing their median. Many of the published ones are only upper bounds, and one is disputed. On the old cases, which are no test of the changes, it grew the metal in 19 of the 24 that did (RPBE in 4, and rev-vdW-DF2 in 2 if every adsorbate crowds every other), and wrongly in 3 of the 11 that didn't. It was off by 78 K (16%; +58 K) in 18 lowest reported temperatures of growth, against 47 K for guessing, and by 267 K (50%; +255 K) in 8 of decomposition, or 126 K (24%; +37 K) with graphite, against 86 K. Temperatures outside 50 to 650 °C count as those ends, and without graphite 9 of the 15 precursors didn't decompose below 650 °C. Most of the processes that grew the metal burn the ligands of Ru, Rh or Ir, and none confirms the model's growth from a chloride, or of a silicide or an aluminide. The model also missed our pass mark on published processes for Co, Cu, Ni, Pt, W and four nitrides, with no silicide or aluminide among them. They were listed beforehand, but the model was then changed after runs on closely related cycles, and a few weren't calculated. In rev-vdW-DF2 it grew the metal in 13 of 15 that did (7 if every adsorbate crowds every other, and 4 in RPBE), though two of those were only a Cu precursor's own decomposition. The count stayed at 13 until more of nitrogen's steps were added, which made it 14, but that came after these results had been seen, so the gain is no test. It grew the metal in just 2 of 12 more that had been set aside as poorer tests. It grew a conducting nitride in 2 of 10 that did, and only from 450 °C. Of 28 that gave an oxide, another nitride or nothing, it wrongly grew the conductor in 11 (4 with that crowding), and nothing in 14. With O₂ or O₃ as the only co-reactant, all 12 processes of Co, Cu, Ni and W really gave oxides, but it gave the metal in 7. It was off by a mean 122 K (23% of the absolute temperature; +89 K with its sign) in 11 lowest reported temperatures of growth, most of all on the nitrides, against 79 K for guessing their median. In 11 temperatures of decomposition, many only bounds and none on Cu or Ni, it was off by 264 K (51%; +264 K), or 135 K (26%; +84 K) with graphite, against 66 K. Those figures count as 650 °C the 2 that didn't grow below that, and the 7 that didn't decompose (1 with graphite)."], "members": [{"member": "CoSi(100)", "note": "With shared crowding, 0 K. The precursor's own deposition leaves 25 K of rev-vdW-DF2's window if its carbon can also become graphite with no barrier. At 275 °C rev-vdW-DF2 favours solid C after Co(CH2CHCH2)(CO)3, by 1.00 eV an atom; and C after SiHCl3, by 1.07 eV an atom. The model keeps such atoms on top, for another dose to remove, so a real film may be less pure, or that solid. At 300 °C in RPBE the deposit's ratio of Si to Co is over an eighth off 1, so some or all of it is another silicide or the metal, though it counts as CoSi. Any metal from the precursor by itself grows at this compound face's rates, though it would soon cover the face, so such growth may be false. The precursor's carbon has no sink in the model's main runs, so any that stays shuts the face, and limits the growth by assumption. A lack of deposition by the precursor alone, or a window's upper end, is therefore no sign that it's stable. In the other limit, if its carbon can also become graphite with no barrier, which may be too easy, the precursor alone first goes on depositing at 200 °C in rev-vdW-DF2. Only bare C atoms and chains become graphite, so any other fragments can jam the face, and delay that by over 100 K. Up to 400 °C the film is etched as CoCl2 in only some functionals (350 to 400 °C in RPBE), so that may be their error. Whether the film grows up to 400 °C in rev-vdW-DF2 is reversed if a metal atom can join or leave the film with one halogen, as at a kink. In rev-vdW-DF2 at 275 to 325 °C a dose converts or removes nearly all of the main solid in the one layer within reach, so with a deeper reach it might go on.", "r²SCAN+rVV10": 175.0, "optB88-vdW": 0.0, "RPBE": 50.0}, {"member": "CoSi₂(110)", "note": "The precursor's carbon has no sink in the model's main runs, so any that stays shuts the face, and limits the growth by assumption. A lack of deposition by the precursor alone, or a window's upper end, is therefore no sign that it's stable. In the other limit, if its carbon can also become graphite with no barrier, which may be too easy, the precursor alone first goes on depositing at 475 °C in rev-vdW-DF2. Only bare C atoms and chains become graphite, so any other fragments can jam the face, and delay that by over 100 K. Up to 400 °C the film is etched as CoCl2 in only some functionals (400 °C in RPBE), so that may be their error.", "rev-vdW-DF2": 0.0, "r²SCAN+rVV10": 0.0, "optB88-vdW": 0.0, "RPBE": 0.0}, {"member": "CoSi₂(111)", "note": "Any metal from the precursor by itself grows at this compound face's rates, though it would soon cover the face, so such growth may be false. The precursor's carbon has no sink in the model's main runs, so any that stays shuts the face, and limits the growth by assumption. A lack of deposition by the precursor alone, or a window's upper end, is therefore no sign that it's stable. In the other limit, if its carbon can also become graphite with no barrier, which may be too easy, the precursor alone first goes on depositing at 250 °C in rev-vdW-DF2. Only bare C atoms and chains become graphite, so any other fragments can jam the face, and delay that by over 100 K. Near or below the simulated amounts of Cl*, DFT's layers rebuild the face or react, so their saturation is unsure, and a real face may go on reacting.", "rev-vdW-DF2": 0.0, "r²SCAN+rVV10": 0.0, "optB88-vdW": 0.0, "RPBE": 0.0}]}]}